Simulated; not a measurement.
{"material": "amorphous Ge₃₃Si₁₉Se₄₈", "family": "chalcogenide glasses", "design": {"Ge": 33, "As": 0, "Sb": 0, "Si": 19, "Ga": 0, "chalcogens": {"Se": 100}}, "nominal_atomic_percent": {"Ge": 33, "Si": 19, "Se": 48.0}, "method": "One small cell of this glass, which a learned potential quenched from the melt. r²SCAN-D3 in the DFT code relaxed the atoms without spin, in a cell whose volume the potential had set, and HSE06 was run on the result. A gap lies between a cell's highest filled and lowest empty levels at Γ. The gap without tail states leaves about four orbitals per hundred atoms out of each band. The formation energy is from the elements' crystals, with no correction. The quench is many orders of magnitude faster than any real melt's, and the glass has no hydrogen or pores, so a deposited film may be denser or lighter. This composition may crystallise or unmix when it is really melted. In tests r²SCAN-D3 lowered the potential's resting cells by 20 to 75 meV/atom, so the potential's structures are approximate.", "check_against_measurements": "None of these values has been checked against measurements.", "atoms_in_the_cell": {"Ge": 26, "Se": 38, "Si": 15}, "shows_crystalline_order": false, "formation_energy_ev_per_atom": -0.161, "r2scan_gap_ev": 0.747, "r2scan_gap_without_tail_states_ev": 1.625, "hse06_gap_ev": 1.08, "hse06_gap_without_tail_states_ev": 2.013, "relaxation": {"converged": true, "steps": 9, "energy_change_ev": -1.835, "largest_force_left_ev_per_angstrom": 0.053}, "structure_from_the_learned_potential": {"cubic_cell_side_angstrom": 13.02, "positions_angstrom": {"Ge": [[2.067, 3.057, 12.503], [4.657, 12.528, 11.777], [5.688, 3.713, 8.543], [9.683, 6.738, 5.873], [8.995, 10.729, 3.752], [2.57, 12.191, 1.78], [9.967, 4.295, 5.982], [3.234, 0.991, 0.187], [10.876, 10.992, 5.492], [4.99, 5.96, 5.356], [6.269, 11.16, 1.406], [0.321, 4.483, 8.709], [7.446, 3.807, 5.376], [7.354, 7.421, 4.987], [0.375, 3.451, 1.291], [10.398, 2.12, 9.388], [12.496, 3.601, 6.458], [5.275, 2.15, 0.994], [4.403, 3.921, 12.214], [8.577, 3.384, 1.709], [9.751, 4.336, 8.465], [0.854, 0.259, 9.901], [7.062, 11.795, 5.031], [7.825, 12.982, 7.787], [0.667, 2.736, 10.507], [5.126, 1.764, 3.493]], "Se": [[0.368, 0.578, 7.478], [4.463, 6.333, 12.005], [0.018, 8.444, 7.192], [4.034, 4.711, 3.397], [0.897, 9.301, 10.935], [6.496, 9.532, 6.171], [12.081, 9.258, 1.111], [6.598, 2.097, 6.981], [3.783, 9.022, 8.642], [2.885, 11.154, 5.995], [10.546, 11.187, 11.27], [7.006, 7.152, 9.257], [11.051, 7.572, 3.895], [6.748, 0.337, 0.128], [7.457, 8.309, 12.721], [7.659, 1.956, 3.685], [9.601, 9.641, 8.229], [1.349, 2.191, 3.192], [0.591, 5.819, 1.783], [3.371, 7.749, 5.022], [7.183, 5.424, 2.244], [11.251, 6.13, 9.39], [10.689, 3.818, 3.156], [12.762, 11.735, 4.021], [10.361, 6.266, 0.353], [2.952, 2.724, 6.374], [9.693, 12.073, 1.878], [8.383, 1.036, 9.971], [3.981, 10.648, 0.307], [4.641, 2.492, 10.256], [2.424, 5.704, 8.632], [11.497, 2.55, 11.461], [0.156, 12.433, 0.33], [9.962, 0.367, 6.209], [3.172, 12.674, 9.284], [7.78, 4.581, 11.559], [5.14, 12.154, 3.451], [0.644, 5.316, 5.172]], "Si": [[0.281, 10.058, 8.837], [11.861, 11.364, 1.992], [8.467, 7.076, 1.342], [11.248, 0.267, 8.09], [12.485, 10.49, 12.244], [7.584, 4.947, 9.285], [8.842, 8.355, 3.268], [2.226, 3.822, 4.492], [11.406, 5.808, 2.313], [6.645, 6.583, 11.456], [3.894, 4.647, 7.232], [2.422, 10.807, 8.204], [4.19, 9.314, 6.414], [11.195, 11.104, 9.069], [10.895, 7.782, 7.711]]}}, "structure_relaxed_by_dft": {"cubic_cell_side_angstrom": 13.02, "positions_angstrom": {"Ge": [[1.964, 3.313, 12.579], [3.994, 12.825, 11.94], [5.867, 3.597, 8.504], [9.728, 6.552, 6.006], [8.949, 10.809, 3.67], [2.287, 12.059, 1.744], [10.118, 4.133, 6.019], [2.865, 1.266, 0.602], [10.829, 10.996, 5.445], [5.046, 6.102, 5.377], [6.006, 11.196, 1.15], [0.599, 4.228, 8.409], [7.645, 3.741, 5.386], [7.383, 7.437, 5.17], [0.153, 3.402, 1.263], [10.495, 1.999, 9.472], [12.657, 3.432, 6.069], [5.18, 2.123, 0.922], [4.332, 3.817, 12.201], [8.646, 3.306, 1.633], [9.904, 4.201, 8.467], [0.888, 0.224, 9.909], [7.025, 11.919, 4.869], [7.704, 12.999, 7.928], [0.863, 2.687, 10.447], [5.326, 1.852, 3.466]], "Se": [[0.401, 0.373, 7.429], [4.414, 6.205, 12.048], [0.148, 8.428, 7.302], [4.148, 4.931, 3.442], [0.78, 9.122, 11.076], [6.693, 9.641, 6.225], [12.241, 9.357, 1.349], [6.504, 1.97, 6.827], [4.055, 9.081, 8.722], [3.043, 11.26, 6.146], [10.549, 11.168, 11.385], [7.042, 6.918, 9.236], [10.774, 7.55, 3.935], [6.341, 0.263, 12.715], [7.285, 8.313, 12.655], [7.865, 1.957, 3.66], [9.741, 9.372, 8.505], [1.569, 2.321, 3.162], [0.414, 5.844, 1.499], [3.56, 7.96, 5.017], [7.21, 5.35, 2.2], [11.464, 5.894, 9.366], [10.66, 3.862, 3.039], [12.527, 12.105, 4.027], [10.239, 6.501, 0.343], [3.044, 2.906, 6.343], [9.561, 11.983, 1.644], [8.387, 1.114, 10.032], [3.664, 10.682, 0.039], [4.535, 2.538, 10.157], [2.54, 5.76, 8.597], [11.647, 2.498, 11.46], [0.086, 12.483, 0.307], [9.805, 0.286, 6.394], [3.323, 12.684, 9.394], [7.67, 4.498, 11.696], [5.14, 12.232, 3.256], [0.647, 5.466, 5.047]], "Si": [[0.373, 10.035, 8.966], [11.762, 11.519, 2.015], [8.289, 7.12, 1.312], [11.281, 0.142, 8.141], [12.449, 10.417, 12.364], [7.767, 4.734, 9.431], [8.646, 8.425, 3.257], [2.297, 4.03, 4.46], [11.311, 5.852, 2.223], [6.57, 6.488, 11.47], [4.082, 4.731, 7.293], [2.562, 10.782, 8.345], [4.375, 9.435, 6.481], [11.249, 11.007, 9.196], [11.069, 7.643, 7.787]]}}, "run_times": ["a learned potential's quench at 0.5 K/ps in LAMMPS, 4 melts to a run, 4 runs (400 atoms): 5,971 to 6,049 s each on 4 vCPUs (AMD EPYC).", "a learned potential's quench of 6 small cells in LAMMPS (79 atoms): 256 s on 4 vCPUs (AMD EPYC).", "r²SCAN-D3 relaxation, 6 runs (79 atoms): 85 to 269 s each on 16 vCPUs (AMD EPYC, Intel Xeon).", "r²SCAN-D3 single point, 6 runs (79 atoms): 10 to 18 s each on 16 vCPUs (AMD EPYC, Intel Xeon).", "HSE06 single point, 6 runs (79 atoms): 24 to 46 s each on 16 vCPUs (AMD EPYC)."]}